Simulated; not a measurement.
{"material": "P6₃/mmc WS₂(0001) on P6₃/mmc SrIn₂P₂(0001)", "family": "junctions of semiconductors and insulators", "design": {"substrate": "SrIn2P2", "film": "WS2", "fit": 1}, "method": "One abrupt interface between two stoichiometric slabs in vacuum, at 0 K, with the film strained to the substrate. Indices are on the axes of each space group's standard setting. Each crystal was relaxed beforehand in r²SCAN+rVV10 in VASP. The learned potential PET-MAD ranked its faces and endings, and with D3 chose the arrangement, and but for magnetic metals and some other magnets set the film's thinning and inner displacements and each slab's far face, which DFT holds as they are. r²SCAN+rVV10 in our DFT code (PAW, 480 eV, dipole correction) relaxed up to 6 Å on each side of the interface, and the same atoms of each slab alone, for up to three pairs of endings. The values are those of the pair with the highest work of separation less the cost of its two cuts, which is the potential's less what the bare slabs gain in DFT. Band edges are those of the unstrained bulk crystals in HSE06, plus any spin–orbit shift from r²SCAN in VASP, lined up by the atoms' potentials in each slab's middle, and followed to the interface along any field there.", "check_against_measurements": {"summary": "The valence offsets were compared with published measurements on 103 pairs, whatever face was measured, and the conduction offsets on 40, many of them derived from measured gaps. They were 0.91 and 0.93 eV off (root mean square). Half of the valence offsets were within 0.38 eV, but 19 missed by over 1 eV, and the worst by 3.9 eV. Sorted afterwards, those with a face that is said to be made neutral by a partly filled plane, or with a warning of a field, did no better than predicting no change, and those with a gap of over 6 eV were about 1.2 eV off. The work and the dipole are unchecked. About a fifth of the library was added after this comparison: most of its magnets, ordered alloys and semimetals, every crystal of over 24 atoms, and those with Pr, Nd or a noble gas.", "properties": {"valence offset": {"bar": "missed, with a mean error in a change of 0.92 eV, against a bar of 0.35 and 1.76 for predicting no change", "least_change_taken_as_resolved": "0.95 eV"}, "conduction offset": {"bar": "missed, with a mean error in a change of 0.70 eV, against a bar of 0.35 and 1.42 for predicting no change", "least_change_taken_as_resolved": "0.95 eV"}}}, "warnings": ["Nothing tests how far the two crystals would react in time, or whether this interface could be grown. Other faces, endings or oxygen contents can give very different values."], "caution": "Some of these results are doubtful; see the notes after them.", "substrate": {"formula": "SrIn2P2", "space_group": "P6_3/mmc", "lattice_lengths_A": [4.108, 4.108, 17.88], "face": "(0001)", "cells_in_the_ending": 1, "outer_planes_before_relaxing": "In, P at 1.1 Å", "on_the_relaxed_bare_face": "each element's outermost atom lies at a depth of 0.0 Å for In, 1.6 Å for P and 3.6 Å for Sr", "hse06_gap_eV": 1.0, "r2scan_rvv10_gap_without_spin_orbit_coupling_eV": 0.78, "spin_orbit_coupling_included": true, "bare_ionisation_energy_eV": 4.6, "bare_electron_affinity_eV": 3.6}, "film": {"formula": "WS2", "space_group": "P6_3/mmc", "lattice_lengths_A": [3.167, 3.167, 12.419], "face": "(0001)", "cells_in_the_ending": 1, "outer_planes_before_relaxing": "S, W at 1.6 Å", "on_the_relaxed_bare_face": "each element's outermost atom lies at a depth of 0.0 Å for S and 1.6 Å for W", "note": "The lattice lengths are the unstrained crystal's, and the bare levels the strained film's.", "hse06_gap_eV": 1.5, "r2scan_rvv10_gap_without_spin_orbit_coupling_eV": 1.11, "spin_orbit_coupling_included": true, "bare_ionisation_energy_eV": 5.34, "bare_electron_affinity_eV": 3.84}, "fit": "7 cells of WS₂(0001) on 4 of SrIn₂P₂(0001), with [1-540] along [11-20], in 58.4 Å² and 144 atoms; the film is strained by −2.0% and −2.0% in the plane and +1.6% along its normal", "values": {"valence_offset_eV": -0.35, "conduction_offset_eV": 0.15, "work_of_separation_J_per_m2": 0.48, "shortest_distance_across_A": 2.82, "interface_dipole_eV": 0.39, "alignment": "between types I and II, as the two conduction edges are nearly level"}, "standard_errors": {}, "definitions": {"valence_offset_eV": "The film's valence edge less the substrate's.", "conduction_offset_eV": "The film's conduction edge less the substrate's.", "work_of_separation_J_per_m2": "The energy to part the interface into two relaxed slabs, with the film still strained.", "shortest_distance_across_A": "The shortest distance between an atom of the substrate and one of the film.", "interface_dipole_eV": "How far joining raises the film's levels against the substrate's, from where a common vacuum level puts them."}, "search": ["the learned potential PET-MAD, with D3's dispersion, relaxed 32 placings, and has a work of separation of 0.84 J/m² for this one", "SrIn₂P₂ ends, before relaxing and in one cell of its face, in In, P at 1.1 Å", "WS₂ ends, before relaxing and in one cell of its face, in S, W at 1.6 Å"], "other_endings": [], "bonding": "shortest distance across 2.82 Å (S–In, the film's atom first); contacts within 1.17 times their covalent radii and 0.7 Å of both atoms' shortest: S–In 1.7 per nm² at 2.82 Å", "structure": {"cell_A": [[8.215, 0.0, 0.0], [-4.108, 7.115, 0.0], [0.0, 0.0, 64.0]], "symbols": "In P Sr P In In P Sr P In In P Sr P In In P Sr P In In P Sr P In In P Sr P In In P Sr P In In P Sr P In In P Sr P In In P Sr P In In P Sr P In In P Sr P In S W S S W S S W S S W S S W S S W S S W S S W S S W S S W S S W S S W S S W S S W S S W S S W S S W S S W S S W S S W S S W S S W S S W S S W S S W S S W S S W S S W S", "substrate_atoms": 60, "positions_from_the_learned_potential_A": [[2.05, 1.19, 7.72], [0.0, 2.37, 8.94], [0.0, 0.0, 10.86], [2.05, 1.19, 12.85], [0.0, 2.37, 13.98], [0.0, 2.37, 16.76], [2.05, 1.19, 17.89], [0.0, 0.0, 19.84], [0.0, 2.37, 21.79], [2.05, 1.19, 22.92], [2.05, 1.19, 25.7], [0.0, 2.37, 26.83], [4.1, 7.11, 28.74], [2.04, 1.19, 30.75], [-0.01, 2.37, 31.93], [-0.0, 4.74, 7.72], [-2.05, 5.93, 8.94], [-2.05, 3.56, 10.86], [0.0, 4.74, 12.85], [-2.05, 5.93, 13.98], [-2.05, 5.93, 16.76], [0.0, 4.74, 17.89], [6.16, 3.56, 19.84], [-2.05, 5.93, 21.79], [0.0, 4.74, 22.92], [0.0, 4.74, 25.7], [-2.05, 5.93, 26.83], [6.17, 3.55, 28.74], [0.02, 4.75, 30.75], [-2.06, 5.93, 31.71], [6.16, 1.19, 7.72], [4.11, 2.37, 8.94], [4.11, 0.0, 10.86], [6.16, 1.19, 12.85], [4.11, 2.37, 13.98], [4.11, 2.37, 16.76], [6.16, 1.19, 17.89], [4.11, -0.0, 19.84], [4.11, 2.37, 21.79], [6.16, 1.19, 22.92], [6.16, 1.19, 25.7], [4.11, 2.37, 26.83], [4.11, 0.01, 28.74], [6.16, 1.18, 30.78], [4.11, 2.36, 31.93], [4.11, 4.74, 7.72], [2.05, 5.93, 8.94], [2.05, 3.56, 10.86], [4.11, 4.74, 12.85], [2.05, 5.93, 13.98], [2.05, 5.93, 16.76], [4.11, 4.74, 17.89], [2.05, 3.56, 19.84], [2.05, 5.93, 21.79], [4.11, 4.74, 22.92], [4.11, 4.74, 25.7], [2.05, 5.93, 26.83], [2.05, 3.56, 28.73], [4.1, 4.72, 30.76], [2.06, 5.93, 31.92], [-0.3, 5.59, 56.28], [0.28, 3.9, 54.7], [-0.3, 5.59, 53.11], [0.29, 3.91, 50.06], [-0.3, 5.6, 48.47], [0.29, 3.91, 46.89], [-0.3, 5.59, 43.75], [0.29, 3.9, 42.17], [-0.3, 5.59, 40.59], [0.29, 3.9, 37.53], [-0.3, 5.59, 35.93], [0.29, 3.87, 34.36], [1.46, 0.51, 56.28], [-2.06, 5.93, 54.7], [1.46, 0.51, 53.11], [-2.06, 5.94, 50.06], [1.46, 0.52, 48.47], [-2.06, 5.94, 46.89], [1.46, 0.51, 43.75], [-2.06, 5.93, 42.17], [1.46, 0.51, 40.59], [-2.06, 5.93, 37.52], [1.47, 0.51, 35.93], [-2.06, 5.93, 34.35], [4.98, 4.58, 56.28], [5.56, 2.88, 54.7], [4.98, 4.58, 53.11], [5.57, 2.89, 50.06], [4.98, 4.58, 48.47], [5.57, 2.89, 46.89], [4.98, 4.57, 43.75], [5.57, 2.88, 42.17], [4.98, 4.57, 40.59], [5.57, 2.89, 37.53], [4.98, 4.58, 35.93], [5.57, 2.88, 34.36], [-0.89, 2.54, 56.28], [-0.3, 0.85, 54.7], [-0.89, 2.54, 53.11], [-0.3, 0.86, 50.06], [-0.88, 2.55, 48.47], [-0.3, 0.86, 46.89], [-0.88, 2.54, 43.75], [-0.3, 0.85, 42.17], [-0.88, 2.54, 40.59], [-0.29, 0.85, 37.53], [-0.88, 2.54, 35.95], [-0.29, 0.86, 34.35], [2.63, 6.61, 56.28], [3.22, 4.91, 54.7], [2.63, 6.61, 53.11], [3.22, 4.92, 50.06], [2.64, 6.62, 48.47], [3.22, 4.92, 46.89], [2.64, 6.61, 43.75], [3.22, 4.91, 42.17], [2.64, 6.61, 40.59], [3.23, 4.92, 37.53], [2.63, 6.61, 35.95], [3.2, 4.93, 34.36], [2.05, 3.56, 56.28], [2.63, 1.87, 54.7], [2.05, 3.56, 53.11], [2.64, 1.87, 50.06], [2.05, 3.57, 48.47], [2.64, 1.87, 46.89], [2.05, 3.56, 43.75], [2.64, 1.86, 42.17], [2.05, 3.56, 40.59], [2.63, 1.87, 37.53], [2.05, 3.56, 35.94], [2.66, 1.88, 34.36], [4.39, 1.53, 56.28], [0.87, 6.95, 54.7], [4.39, 1.53, 53.11], [0.88, 6.95, 50.06], [4.4, 1.53, 48.47], [0.88, 6.95, 46.89], [4.4, 1.53, 43.75], [0.88, 6.95, 42.17], [4.4, 1.52, 40.59], [0.87, 6.95, 37.53], [4.4, 1.53, 35.95], [0.88, 6.95, 34.36]], "relaxed_positions_A": [[2.05, 1.19, 7.72], [0.0, 2.37, 8.94], [0.0, 0.0, 10.86], [2.05, 1.19, 12.85], [0.0, 2.37, 13.98], [0.0, 2.37, 16.76], [2.05, 1.19, 17.89], [0.0, 0.0, 19.84], [0.0, 2.37, 21.79], [2.05, 1.19, 22.92], [2.05, 1.19, 25.7], [0.0, 2.37, 26.83], [4.09, 7.12, 28.73], [2.04, 1.2, 30.73], [-0.04, 2.34, 31.9], [-0.0, 4.74, 7.72], [-2.05, 5.93, 8.94], [-2.05, 3.56, 10.86], [0.0, 4.74, 12.85], [-2.05, 5.93, 13.98], [-2.05, 5.93, 16.76], [0.0, 4.74, 17.89], [6.16, 3.56, 19.84], [-2.05, 5.93, 21.79], [0.0, 4.74, 22.92], [0.0, 4.74, 25.7], [-2.05, 5.93, 26.83], [6.16, 3.55, 28.74], [0.0, 4.74, 30.73], [-2.06, 5.93, 31.65], [6.16, 1.19, 7.72], [4.11, 2.37, 8.94], [4.11, 0.0, 10.86], [6.16, 1.19, 12.85], [4.11, 2.37, 13.98], [4.11, 2.37, 16.76], [6.16, 1.19, 17.89], [4.11, 0.0, 19.84], [4.11, 2.37, 21.79], [6.16, 1.19, 22.92], [6.16, 1.19, 25.7], [4.11, 2.37, 26.83], [4.11, 0.01, 28.74], [6.14, 1.19, 30.69], [4.13, 2.36, 31.92], [4.11, 4.74, 7.72], [2.05, 5.93, 8.94], [2.05, 3.56, 10.86], [4.11, 4.74, 12.85], [2.05, 5.93, 13.98], [2.05, 5.93, 16.76], [4.11, 4.74, 17.89], [2.05, 3.56, 19.84], [2.05, 5.93, 21.79], [4.11, 4.74, 22.92], [4.11, 4.74, 25.7], [2.05, 5.93, 26.83], [2.05, 3.56, 28.78], [4.09, 4.74, 30.73], [2.04, 5.98, 31.91], [-0.3, 5.6, 56.47], [0.29, 3.9, 54.89], [-0.3, 5.6, 53.31], [0.29, 3.91, 50.25], [-0.29, 5.6, 48.67], [0.29, 3.91, 47.09], [-0.29, 5.6, 43.95], [0.29, 3.9, 42.37], [-0.29, 5.59, 40.79], [0.29, 3.9, 37.66], [-0.29, 5.6, 36.06], [0.29, 3.88, 34.47], [1.46, 0.52, 56.47], [-2.06, 5.94, 54.89], [1.46, 0.52, 53.31], [-2.05, 5.94, 50.25], [1.47, 0.52, 48.67], [-2.05, 5.94, 47.09], [1.47, 0.51, 43.95], [-2.05, 5.93, 42.37], [1.47, 0.51, 40.79], [-2.06, 5.93, 37.63], [1.45, 0.52, 36.06], [-2.06, 5.93, 34.47], [4.98, 4.58, 56.47], [5.57, 2.89, 54.89], [4.98, 4.58, 53.31], [5.58, 2.89, 50.25], [4.99, 4.59, 48.67], [5.58, 2.89, 47.09], [4.99, 4.58, 43.95], [5.57, 2.88, 42.37], [4.99, 4.58, 40.79], [5.57, 2.89, 37.66], [4.98, 4.56, 36.06], [5.57, 2.87, 34.47], [-0.88, 2.55, 56.47], [-0.3, 0.85, 54.89], [-0.89, 2.55, 53.31], [-0.29, 0.86, 50.25], [-0.88, 2.56, 48.67], [-0.29, 0.86, 47.09], [-0.88, 2.55, 43.95], [-0.29, 0.85, 42.37], [-0.88, 2.55, 40.79], [-0.29, 0.84, 37.67], [-0.88, 2.53, 36.09], [-0.31, 0.86, 34.47], [2.64, 6.61, 56.47], [3.22, 4.92, 54.89], [2.64, 6.61, 53.31], [3.23, 4.93, 50.25], [2.64, 6.62, 48.67], [3.23, 4.93, 47.09], [2.64, 6.61, 43.95], [3.23, 4.92, 42.37], [2.64, 6.61, 40.79], [3.23, 4.91, 37.66], [2.63, 6.61, 36.08], [3.2, 4.92, 34.47], [2.05, 3.56, 56.47], [2.63, 1.87, 54.89], [2.05, 3.56, 53.31], [2.64, 1.88, 50.25], [2.05, 3.57, 48.67], [2.64, 1.88, 47.09], [2.05, 3.56, 43.95], [2.64, 1.87, 42.37], [2.05, 3.56, 40.79], [2.63, 1.87, 37.66], [2.04, 3.56, 36.07], [2.65, 1.88, 34.47], [4.4, 1.53, 56.47], [0.87, 6.95, 54.89], [4.4, 1.53, 53.31], [0.88, 6.96, 50.25], [4.4, 1.54, 48.67], [0.88, 6.96, 47.09], [4.4, 1.53, 43.95], [0.88, 6.95, 42.37], [4.4, 1.53, 40.79], [0.87, 6.94, 37.66], [4.4, 1.53, 36.08], [0.88, 6.95, 34.46]], "largest_force_eV_per_A": 0.018}, "notes_on_the_results": {"warnings": ["The slab of SrIn₂P₂ carries a field, by which its levels are put 0.21 eV lower at the interface than in its middle. The values are less sure for that.", "Alone, the slab of SrIn₂P₂ has states deep in its gap, as a face that isn't fully reconstructed does. Its bare levels, the dipole and the work may therefore be far from a real surface's, and so may the line-up where the crystals hardly bond.", "The joined cell has next to no gap in r²SCAN, so the offsets depend on how the states there are filled."]}, "run_times": ["structure search with the learned potential PET-MAD and D3 (144 atoms): 251 s on 16 vCPUs (AMD EPYC).", "r²SCAN+rVV10 potentials and edges of a bulk crystal in our DFT code, 2 runs (6 to 10 atoms): 7 s each on 16 vCPUs (AMD EPYC, Intel Xeon).", "HSE06 band edges of a bulk crystal in our DFT code, 2 runs (6 to 10 atoms): 7 to 10 s each on 16 vCPUs (AMD EPYC).", "r²SCAN+rVV10 relaxation of a slab in our DFT code, 3 runs (60 to 144 atoms): 31 to 407 s each on 16 vCPUs (AMD EPYC, Intel Xeon).", "r²SCAN+rVV10 single point of a slab in our DFT code, 3 runs (60 to 144 atoms): 64 to 257 s each on 16 vCPUs (AMD EPYC, Intel Xeon)."]}